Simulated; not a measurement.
{"material": "Pm-3m LaZn(110) on Cm ScAl₃N₄(010) [wurtzite (11-20)]", "family": "metals on semiconductors and insulators", "design": {"substrate": "ScAl3N4", "film": "LaZn", "fit": 1}, "method": "One abrupt interface between two stoichiometric slabs in vacuum, at 0 K, with the film strained to the substrate. Indices are on the axes of each space group's standard setting. Each crystal was relaxed beforehand in r²SCAN+rVV10 in VASP. The learned potential PET-MAD ranked its faces and endings, and with D3 chose the arrangement, and but for magnetic metals and some other magnets set the film's thinning and inner displacements and each slab's far face, which DFT holds as they are. r²SCAN+rVV10 in our DFT code (PAW, 480 eV, dipole correction) relaxed up to 6 Å on each side of the interface, and the same atoms of each slab alone, for up to three pairs of endings. The values are those of the pair with the highest work of separation less the cost of its two cuts, which is the potential's less what the bare slabs gain in DFT. Band edges are those of the unstrained bulk crystals in HSE06, plus any spin–orbit shift from r²SCAN in VASP, lined up by the atoms' potentials in each slab's middle, and followed to the interface along any field there.", "check_against_measurements": {"summary": "The barriers were compared with published measurements on 249 pairs, whatever face was measured and with a pair's two barriers related by its measured gap, and were 0.45 eV off for electrons and 0.53 for holes (root mean square), with the largest misses on wide gaps. Their differences between two substrates under one metal beat predicting none, though for electrons only narrowly without the gaps of over 5 eV, but those between two metals on one substrate didn't: they were 0.44 eV off against 0.38, though 70% of those measured at 0.2 eV or more had the right sign. The works were compared with those of 62 pairs, mostly from liquid drops on ceramics or glass and then raised by 28% (the median by which the solid metals' calculated surface energies exceed their liquids' measured surface tensions), and were 0.76 J/m² too high on average, most of all on nitrides, SiC and diamond, and their differences were worse than predicting none (1.04 against 0.54 J/m²). The dipole is unchecked. Where two metals' barriers were calculated to differ by 0.65 eV or more, the measured difference was typically a third of that, so a ranking of metals is the calculation's, and may not hold in real contacts. The 25 electron barriers that were calculated at 0.6 eV or less, with 1.5 eV or more for holes, were 0.5 eV too low on average. About a fifth of the library was added after this comparison: most of its magnets, ordered alloys and semimetals, every crystal of over 24 atoms, and those with Pr, Nd or a noble gas. Eleven electron barriers with those metals, seven of them Cr's, were then 0.77 eV off, or 0.43 without Cr on BN, which was 2.2 eV too low. Three more were stopped unfinished.", "properties": {"electron barrier": {"bar": "missed, with an error in a change of substrate of 0.63 eV, against a bar of 0.40 and 1.31 for predicting no change", "least_change_taken_as_resolved": "0.65 eV"}, "hole barrier": {"bar": "missed, with an error in a change of substrate of 0.80 eV, against a bar of 0.40 and 1.71 for predicting no change", "least_change_taken_as_resolved": "0.8 eV"}}, "failed": {"a barrier's change between two metals on one substrate": "an error of 0.44 eV, against a bar of 0.40 and 0.38 for predicting no change", "work of separation": "an error in a change of 1.04 J/m², against a bar of 0.45 and 0.54 for predicting no change"}}, "known_limit": "Against measurements of liquid metals on crystals with a gap, this method's works of separation did worse than predicting no change. They are those of ideal, clean faces, and can be many times the measured ones, above all on diamond, SiC and nitrides. Our DFT code often warns that a k-mesh, which is shifted off Γ, lacks the crystal's symmetry. For 107 bulk crystals with that warning, the HSE06 gaps were within 0.1 eV of VASP's. Its effect on the slabs is untested.", "warnings": ["ScAl₃N₄ is a small ordered cell, which stands for a crystal whose mixed atoms are usually disordered. Its gap and band edges may differ from a random one's by a few tenths of an eV.", "Nothing tests how far the two crystals would react in time, or whether this interface could be grown. Other faces, endings or oxygen contents can give very different values."], "substrate": {"formula": "ScAl3N4", "space_group": "Cm", "lattice_lengths_A": [11.554, 3.202, 5.592], "face": "(010)", "cells_in_the_ending": 1, "outer_planes_before_relaxing": "ScAl₃N₄, ScAl₃N₄ at 1.6 Å", "on_the_relaxed_bare_face": "each element's outermost atom lies at a depth of 0.0 Å for Sc, 0.1 Å for N and 0.4 Å for Al", "hse06_gap_eV": 5.04, "r2scan_rvv10_gap_without_spin_orbit_coupling_eV": 4.23, "spin_orbit_coupling_included": false, "bare_ionisation_energy_eV": 6.02, "bare_electron_affinity_eV": 0.98}, "film": {"formula": "LaZn", "space_group": "Pm-3m", "lattice_lengths_A": [3.736, 3.736, 3.736], "face": "(110)", "cells_in_the_ending": 1, "outer_planes_before_relaxing": "LaZn, LaZn at 2.6 Å", "on_the_relaxed_bare_face": "each element's outermost atom lies at a depth of 0.0 Å for La and 0.3 Å for Zn", "note": "The lattice lengths are the unstrained crystal's, and the bare levels the strained film's.", "bare_work_function_eV": 3.08}, "fit": "6 cells of LaZn(110) on 2 of ScAl₃N₄(010), with [1-10] along [101], in 113.1 Å² and 252 atoms; the film is strained by −0.2% and −4.3% in the plane and +2.1% along its normal", "values": {"electron_barrier_eV": 1.93, "hole_barrier_eV": 3.11, "work_of_separation_J_per_m2": 1.58, "shortest_distance_across_A": 2.08, "interface_dipole_eV": 0.17}, "standard_errors": {}, "definitions": {"electron_barrier_eV": "The substrate's conduction edge less the Fermi level.", "hole_barrier_eV": "The Fermi level less the substrate's valence edge.", "work_of_separation_J_per_m2": "The energy to part the interface into two relaxed slabs, with the film still strained.", "shortest_distance_across_A": "The shortest distance between an atom of the substrate and one of the film.", "interface_dipole_eV": "How far joining raises the film's levels against the substrate's, from where a common vacuum level puts them."}, "search": ["the learned potential PET-MAD, with D3's dispersion, relaxed 32 placings, and has a work of separation of 1.73 J/m² for this one", "ScAl₃N₄ ends, before relaxing and in one cell of its face, in ScAl₃N₄, ScAl₃N₄ at 1.6 Å", "LaZn ends, before relaxing and in one cell of its face, in LaZn, LaZn at 2.6 Å", "ScAl₃N₄'s indices are on its ordered cell's axes, and its (010) is the (11-20) face of its parent wurtzite"], "other_endings": [], "bonding": "shortest distance across 2.08 Å (Zn–N, the film's atom first); contacts within 1.17 times their covalent radii and 0.7 Å of both atoms' shortest: Zn–N 3.5 per nm² at 2.08–2.18 Å, La–N 5.3 per nm² at 2.48–3.13 Å, Zn–Al 1.8 per nm² at 2.77–2.78 Å, Zn–Sc 0.9 per nm² at 2.83 Å, La–Al 5.3 per nm² at 2.89–3.13 Å, La–Sc 0.9 per nm² at 3.30 Å", "structure": {"cell_A": [[0.0, 10.111, 0.0], [-11.184, 0.0, 0.0], [0.0, 0.0, 44.8]], "symbols": "Sc Al Al Al N N N N Sc Al Al Al N N N N Sc Al Al Al N N N N Sc Al Al Al N N N N Sc Al Al Al N N N N Sc Al Al Al N N N N Sc Al Al Al N N N N Sc Al Al Al N N N N Sc Al Al Al N N N N Sc Al Al Al N N N N Sc Al Al Al N N N N Sc Al Al Al N N N N Sc Al Al Al N N N N Sc Al Al Al N N N N Sc Al Al Al N N N N Sc Al Al Al N N N N Sc Al Al Al N N N N Sc Al Al Al N N N N Sc Al Al Al N N N N Sc Al Al Al N N N N Sc Al Al Al N N N N Sc Al Al Al N N N N Sc Al Al Al N N N N Sc Al Al Al N N N N La Zn La Zn La Zn La Zn La Zn La Zn La Zn La Zn La Zn La Zn La Zn La Zn La Zn La Zn La Zn La Zn La Zn La Zn La Zn La Zn La Zn La Zn La Zn La Zn La Zn La Zn La Zn La Zn La Zn La Zn", "substrate_atoms": 192, "positions_from_the_learned_potential_A": [[-2.88, 4.99, 6.98], [-1.11, 2.71, 7.56], [-2.58, 0.13, 7.43], [-1.18, 7.66, 7.46], [-0.95, 4.47, 7.26], [-2.73, 1.93, 7.35], [-1.04, 9.41, 7.06], [-2.81, 6.93, 7.34], [-5.57, 10.06, 8.66], [-3.72, 7.6, 8.8], [-5.61, 5.1, 8.75], [-3.76, 2.55, 8.8], [-3.59, 9.51, 8.79], [-5.59, 7.06, 8.81], [-3.86, 4.41, 8.67], [-5.59, 2.03, 8.85], [-2.82, 5.04, 10.33], [-0.91, 2.62, 10.44], [-2.75, 0.04, 10.4], [-0.96, 7.6, 10.43], [-0.82, 4.52, 10.4], [-2.77, 2.01, 10.41], [-1.01, 9.48, 10.33], [-2.81, 7.12, 10.42], [-5.59, 10.11, 11.99], [-3.69, 7.68, 11.99], [-5.56, 5.11, 11.99], [-3.73, 2.54, 11.99], [-3.59, 9.58, 11.99], [-5.55, 7.07, 11.99], [-3.83, 4.41, 11.99], [-5.59, 2.08, 11.99], [-2.79, 5.05, 13.59], [-0.89, 2.63, 13.59], [-2.76, 0.05, 13.59], [-0.93, 7.6, 13.59], [-0.8, 4.53, 13.59], [-2.76, 2.01, 13.59], [-1.04, 9.47, 13.59], [-2.79, 7.13, 13.59], [-5.59, 10.11, 15.19], [-3.69, 7.68, 15.19], [-5.56, 5.11, 15.19], [-3.73, 2.54, 15.19], [-3.59, 9.58, 15.19], [-5.55, 7.07, 15.19], [-3.83, 4.41, 15.19], [-5.59, 2.08, 15.19], [-2.79, 5.05, 16.79], [-0.89, 2.63, 16.79], [-2.76, 0.05, 16.79], [-0.93, 7.6, 16.79], [-0.8, 4.53, 16.79], [-2.76, 2.01, 16.79], [-1.04, 9.47, 16.79], [-2.79, 7.13, 16.79], [-5.59, 10.11, 18.39], [-3.69, 7.68, 18.39], [-5.56, 5.11, 18.39], [-3.73, 2.54, 18.39], [-3.59, 9.58, 18.39], [-5.55, 7.07, 18.39], [-3.83, 4.41, 18.39], [-5.59, 2.08, 18.39], [-2.8, 5.04, 20.02], [-0.9, 2.62, 19.97], [-2.75, 0.04, 19.99], [-0.94, 7.6, 19.96], [-0.81, 4.52, 20.01], [-2.76, 2.01, 20.0], [-1.02, 9.47, 20.03], [-2.78, 7.12, 19.97], [-5.56, 10.1, 21.59], [-3.67, 7.66, 21.53], [-5.55, 5.09, 21.55], [-3.74, 2.55, 21.54], [-3.56, 9.56, 21.62], [-5.53, 7.05, 21.52], [-3.8, 4.42, 21.71], [-5.58, 2.06, 21.52], [-2.83, 5.0, 23.41], [-0.89, 2.62, 23.17], [-2.78, 10.1, 23.26], [-0.89, 7.59, 23.18], [-0.82, 4.53, 23.3], [-2.76, 1.97, 23.2], [-1.03, 9.47, 23.44], [-2.75, 7.08, 23.16], [-5.79, 10.05, 24.9], [-3.96, 7.62, 24.46], [-5.71, 5.14, 24.67], [-4.05, 2.42, 24.49], [-3.78, 9.44, 24.75], [-5.67, 7.02, 24.53], [-4.04, 4.21, 25.02], [-5.78, 1.93, 24.57], [-8.47, 4.99, 6.98], [-6.7, 2.71, 7.56], [-8.17, 0.13, 7.43], [-6.78, 7.66, 7.46], [-6.54, 4.47, 7.26], [-8.33, 1.93, 7.35], [-6.63, 9.41, 7.06], [-8.4, 6.93, 7.34], [-11.16, 10.06, 8.66], [-9.32, 7.6, 8.8], [-0.02, 5.1, 8.75], [-9.35, 2.55, 8.8], [-9.18, 9.51, 8.79], [-11.18, 7.06, 8.81], [-9.46, 4.41, 8.67], [-11.18, 2.03, 8.85], [-8.41, 5.04, 10.33], [-6.5, 2.62, 10.44], [-8.34, 0.04, 10.4], [-6.55, 7.6, 10.43], [-6.41, 4.52, 10.4], [-8.36, 2.01, 10.41], [-6.6, 9.48, 10.33], [-8.4, 7.12, 10.42], [-11.18, 10.11, 11.99], [-9.28, 7.68, 11.99], [-11.15, 5.11, 11.99], [-9.32, 2.54, 11.99], [-9.19, 9.58, 11.99], [-11.14, 7.07, 11.99], [-9.43, 4.41, 11.99], [-11.18, 2.08, 11.99], [-8.39, 5.05, 13.59], [-6.48, 2.63, 13.59], [-8.35, 0.05, 13.59], [-6.53, 7.6, 13.59], [-6.39, 4.53, 13.59], [-8.35, 2.01, 13.59], [-6.63, 9.47, 13.59], [-8.39, 7.13, 13.59], [-11.18, 10.11, 15.19], [-9.28, 7.68, 15.19], [-11.15, 5.11, 15.19], [-9.32, 2.54, 15.19], [-9.19, 9.58, 15.19], [-11.14, 7.07, 15.19], [-9.43, 4.41, 15.19], [-11.18, 2.08, 15.19], [-8.39, 5.05, 16.79], [-6.48, 2.63, 16.79], [-8.35, 0.05, 16.79], [-6.53, 7.6, 16.79], [-6.39, 4.53, 16.79], [-8.35, 2.01, 16.79], [-6.63, 9.47, 16.79], [-8.39, 7.13, 16.79], [-11.18, 10.11, 18.39], [-9.28, 7.68, 18.39], [-11.15, 5.11, 18.39], [-9.32, 2.54, 18.39], [-9.19, 9.58, 18.39], [-11.14, 7.07, 18.39], [-9.43, 4.41, 18.39], [-11.18, 2.08, 18.39], [-8.4, 5.04, 20.01], [-6.49, 2.62, 19.94], [-8.36, 0.05, 19.97], [-6.53, 7.6, 19.94], [-6.4, 4.52, 19.98], [-8.36, 2.01, 19.98], [-6.63, 9.47, 20.01], [-8.38, 7.11, 19.95], [-0.05, 10.09, 21.67], [-9.31, 7.67, 21.48], [-11.17, 5.1, 21.61], [-9.38, 2.54, 21.52], [-9.24, 9.57, 21.56], [-11.17, 7.07, 21.58], [-9.45, 4.41, 21.66], [-0.04, 2.06, 21.59], [-8.43, 5.02, 23.29], [-6.58, 2.58, 23.04], [-8.37, 0.01, 23.13], [-6.58, 7.6, 23.01], [-6.46, 4.47, 23.09], [-8.4, 1.96, 23.07], [-6.65, 9.46, 23.18], [-8.38, 7.08, 23.0], [-11.05, 0.09, 24.99], [-9.21, 7.63, 24.54], [-11.1, 5.19, 24.9], [-9.35, 2.5, 24.59], [-9.14, 9.49, 24.78], [-11.03, 7.09, 24.74], [-9.39, 4.32, 25.06], [-0.0, 2.1, 24.77], [-2.63, 7.85, 37.82], [-4.49, 0.27, 37.47], [-2.63, 0.28, 34.94], [-4.48, 7.87, 35.31], [-2.63, 7.86, 32.4], [-4.49, 0.28, 32.4], [-2.94, 0.31, 29.68], [-4.62, 7.85, 29.83], [-1.79, 7.87, 26.34], [-3.59, 0.37, 26.65], [-2.63, 2.79, 37.82], [-4.49, 5.32, 37.47], [-2.63, 5.34, 34.94], [-4.48, 2.81, 35.31], [-2.63, 2.81, 32.4], [-4.49, 5.34, 32.4], [-2.92, 5.34, 29.66], [-4.65, 2.83, 29.83], [-1.85, 2.82, 26.4], [-3.57, 5.47, 26.64], [-6.35, 7.85, 37.82], [-8.21, 0.27, 37.47], [-6.36, 0.28, 34.94], [-8.21, 7.87, 35.31], [-6.35, 7.86, 32.4], [-8.22, 0.28, 32.4], [-6.5, 0.22, 29.16], [-8.13, 7.9, 29.94], [-6.04, 7.38, 26.96], [-8.31, 0.5, 26.43], [-6.35, 2.79, 37.82], [-8.21, 5.32, 37.47], [-6.36, 5.34, 34.94], [-8.21, 2.81, 35.31], [-6.35, 2.81, 32.4], [-8.22, 5.34, 32.4], [-6.67, 5.29, 29.52], [-8.11, 2.72, 29.88], [-5.89, 2.9, 26.85], [-8.08, 5.45, 26.21], [-10.08, 7.85, 37.82], [-0.76, 0.27, 37.47], [-10.09, 0.28, 34.94], [-0.76, 7.87, 35.31], [-10.08, 7.86, 32.4], [-0.76, 0.28, 32.4], [-10.13, 0.32, 29.95], [-0.97, 7.93, 29.5], [-9.73, 7.87, 27.45], [-0.8, 0.21, 27.66], [-10.08, 2.79, 37.82], [-0.76, 5.32, 37.47], [-10.09, 5.34, 34.94], [-0.76, 2.81, 35.31], [-10.08, 2.81, 32.4], [-0.76, 5.34, 32.4], [-10.24, 5.34, 29.98], [-0.98, 2.78, 29.52], [-9.82, 3.13, 27.38], [-0.87, 5.31, 27.5]], "relaxed_positions_A": [[-2.88, 4.99, 6.98], [-1.11, 2.71, 7.56], [-2.58, 0.13, 7.43], [-1.18, 7.66, 7.46], [-0.95, 4.47, 7.26], [-2.73, 1.93, 7.35], [-1.04, 9.41, 7.06], [-2.81, 6.93, 7.34], [-5.57, 10.06, 8.66], [-3.72, 7.6, 8.8], [-5.61, 5.1, 8.75], [-3.76, 2.55, 8.8], [-3.59, 9.51, 8.79], [-5.59, 7.06, 8.81], [-3.86, 4.41, 8.67], [-5.59, 2.03, 8.85], [-2.82, 5.04, 10.33], [-0.91, 2.62, 10.44], [-2.75, 0.04, 10.4], [-0.96, 7.6, 10.43], [-0.82, 4.52, 10.4], [-2.77, 2.01, 10.41], [-1.01, 9.48, 10.33], [-2.81, 7.12, 10.42], [-5.59, 10.11, 11.99], [-3.69, 7.68, 11.99], [-5.56, 5.11, 11.99], [-3.73, 2.54, 11.99], [-3.59, 9.58, 11.99], [-5.55, 7.07, 11.99], [-3.83, 4.41, 11.99], [-5.59, 2.08, 11.99], [-2.79, 5.05, 13.59], [-0.89, 2.63, 13.59], [-2.76, 0.05, 13.59], [-0.93, 7.6, 13.59], [-0.8, 4.53, 13.59], [-2.76, 2.01, 13.59], [-1.04, 9.47, 13.59], [-2.79, 7.13, 13.59], [-5.59, 10.11, 15.19], [-3.69, 7.68, 15.19], [-5.56, 5.11, 15.19], [-3.73, 2.54, 15.19], [-3.59, 9.58, 15.19], [-5.55, 7.07, 15.19], [-3.83, 4.41, 15.19], [-5.59, 2.08, 15.19], [-2.79, 5.05, 16.79], [-0.89, 2.63, 16.79], [-2.76, 0.05, 16.79], [-0.93, 7.6, 16.79], [-0.8, 4.53, 16.79], [-2.76, 2.01, 16.79], [-1.04, 9.47, 16.79], [-2.79, 7.13, 16.79], [-5.59, 10.11, 18.39], [-3.69, 7.68, 18.39], [-5.56, 5.11, 18.39], [-3.73, 2.54, 18.39], [-3.59, 9.58, 18.39], [-5.55, 7.07, 18.39], [-3.83, 4.41, 18.39], [-5.59, 2.08, 18.39], [-2.81, 5.03, 20.05], [-0.9, 2.62, 19.98], [-2.76, 0.05, 20.0], [-0.94, 7.6, 19.97], [-0.81, 4.52, 20.0], [-2.77, 2.02, 19.99], [-1.02, 9.48, 20.02], [-2.79, 7.1, 19.97], [-5.57, 10.08, 21.63], [-3.67, 7.64, 21.55], [-5.55, 5.1, 21.58], [-3.74, 2.55, 21.58], [-3.56, 9.55, 21.6], [-5.54, 7.06, 21.53], [-3.8, 4.42, 21.73], [-5.59, 2.05, 21.52], [-2.84, 4.98, 23.46], [-0.9, 2.61, 23.18], [-2.78, 10.1, 23.25], [-0.91, 7.58, 23.19], [-0.82, 4.52, 23.27], [-2.78, 1.97, 23.19], [-1.04, 9.45, 23.39], [-2.77, 7.05, 23.15], [-5.8, 10.0, 24.93], [-3.91, 7.61, 24.54], [-5.71, 5.13, 24.71], [-4.02, 2.36, 24.57], [-3.79, 9.46, 24.71], [-5.64, 7.02, 24.58], [-4.05, 4.18, 25.07], [-5.77, 1.87, 24.56], [-8.47, 4.99, 6.98], [-6.7, 2.71, 7.56], [-8.17, 0.13, 7.43], [-6.78, 7.66, 7.46], [-6.54, 4.47, 7.26], [-8.33, 1.93, 7.35], [-6.63, 9.41, 7.06], [-8.4, 6.93, 7.34], [-11.16, 10.06, 8.66], [-9.32, 7.6, 8.8], [-0.02, 5.1, 8.75], [-9.35, 2.55, 8.8], [-9.18, 9.51, 8.79], [-11.18, 7.06, 8.81], [-9.46, 4.41, 8.67], [-11.18, 2.03, 8.85], [-8.41, 5.04, 10.33], [-6.5, 2.62, 10.44], [-8.34, 0.04, 10.4], [-6.55, 7.6, 10.43], [-6.41, 4.52, 10.4], [-8.36, 2.01, 10.41], [-6.6, 9.48, 10.33], [-8.4, 7.12, 10.42], [-11.18, 10.11, 11.99], [-9.28, 7.68, 11.99], [-11.15, 5.11, 11.99], [-9.32, 2.54, 11.99], [-9.19, 9.58, 11.99], [-11.14, 7.07, 11.99], [-9.43, 4.41, 11.99], [-11.18, 2.08, 11.99], [-8.39, 5.05, 13.59], [-6.48, 2.63, 13.59], [-8.35, 0.05, 13.59], [-6.53, 7.6, 13.59], [-6.39, 4.53, 13.59], [-8.35, 2.01, 13.59], [-6.63, 9.47, 13.59], [-8.39, 7.13, 13.59], [-11.18, 10.11, 15.19], [-9.28, 7.68, 15.19], [-11.15, 5.11, 15.19], [-9.32, 2.54, 15.19], [-9.19, 9.58, 15.19], [-11.14, 7.07, 15.19], [-9.43, 4.41, 15.19], [-11.18, 2.08, 15.19], [-8.39, 5.05, 16.79], [-6.48, 2.63, 16.79], [-8.35, 0.05, 16.79], [-6.53, 7.6, 16.79], [-6.39, 4.53, 16.79], [-8.35, 2.01, 16.79], [-6.63, 9.47, 16.79], [-8.39, 7.13, 16.79], [-11.18, 10.11, 18.39], [-9.28, 7.68, 18.39], [-11.15, 5.11, 18.39], [-9.32, 2.54, 18.39], [-9.19, 9.58, 18.39], [-11.14, 7.07, 18.39], [-9.43, 4.41, 18.39], [-11.18, 2.08, 18.39], [-8.4, 5.03, 20.03], [-6.49, 2.62, 19.96], [-8.36, 0.05, 19.99], [-6.53, 7.6, 19.96], [-6.39, 4.52, 19.98], [-8.36, 2.02, 19.97], [-6.62, 9.48, 20.01], [-8.38, 7.11, 19.95], [-0.05, 10.08, 21.69], [-9.31, 7.66, 21.5], [-11.18, 5.11, 21.63], [-9.38, 2.54, 21.54], [-9.24, 9.56, 21.55], [-11.17, 7.07, 21.57], [-9.45, 4.41, 21.66], [-0.04, 2.05, 21.57], [-8.44, 5.0, 23.33], [-6.58, 2.57, 23.06], [-8.39, 0.01, 23.15], [-6.58, 7.58, 23.06], [-6.46, 4.47, 23.11], [-8.41, 1.97, 23.07], [-6.68, 9.44, 23.19], [-8.39, 7.05, 23.02], [-11.12, 0.06, 25.0], [-9.25, 7.62, 24.56], [-11.12, 5.15, 24.91], [-9.35, 2.46, 24.62], [-9.19, 9.48, 24.75], [-11.06, 7.05, 24.72], [-9.4, 4.3, 25.08], [-0.01, 2.06, 24.74], [-2.64, 7.84, 37.93], [-4.5, 0.25, 37.58], [-2.65, 0.27, 35.06], [-4.5, 7.85, 35.42], [-2.64, 7.85, 32.51], [-4.51, 0.27, 32.51], [-2.97, 0.23, 29.72], [-4.72, 7.82, 29.99], [-1.65, 7.77, 26.48], [-3.55, 0.29, 26.61], [-2.64, 2.78, 37.93], [-4.5, 5.31, 37.58], [-2.64, 5.32, 35.06], [-4.5, 2.8, 35.42], [-2.64, 2.79, 32.51], [-4.51, 5.32, 32.51], [-2.85, 5.33, 29.79], [-4.64, 2.8, 29.93], [-1.85, 2.79, 26.52], [-3.57, 5.44, 26.69], [-6.37, 7.84, 37.93], [-8.23, 0.25, 37.58], [-6.37, 0.27, 35.06], [-8.23, 7.85, 35.42], [-6.37, 7.85, 32.51], [-8.23, 0.27, 32.51], [-6.47, 0.23, 29.18], [-8.07, 7.87, 30.03], [-6.03, 7.35, 27.05], [-8.33, 0.57, 26.36], [-6.37, 2.78, 37.93], [-8.23, 5.31, 37.58], [-6.37, 5.32, 35.06], [-8.23, 2.8, 35.42], [-6.37, 2.79, 32.51], [-8.23, 5.32, 32.51], [-6.61, 5.22, 29.55], [-8.15, 2.71, 29.97], [-5.95, 2.85, 26.84], [-8.14, 5.44, 26.27], [-10.1, 7.84, 37.93], [-0.77, 0.25, 37.58], [-10.1, 0.27, 35.06], [-0.77, 7.85, 35.42], [-10.1, 7.85, 32.51], [-0.78, 0.27, 32.51], [-10.11, 0.24, 29.95], [-0.88, 7.93, 29.63], [-9.64, 8.08, 27.49], [-0.81, 0.22, 27.68], [-10.1, 2.78, 37.93], [-0.77, 5.31, 37.58], [-10.1, 5.32, 35.06], [-0.77, 2.8, 35.42], [-10.1, 2.79, 32.51], [-0.78, 5.32, 32.51], [-10.2, 5.32, 29.94], [-0.95, 2.73, 29.66], [-9.87, 3.06, 27.4], [-0.86, 5.26, 27.53]], "largest_force_eV_per_A": 0.061}, "run_times": ["structure search with the learned potential PET-MAD and D3 (252 atoms): 716 s on 16 vCPUs (AMD EPYC).", "r²SCAN+rVV10 potentials and edges of a bulk crystal in our DFT code (8 atoms): 4 s on 16 vCPUs (AMD EPYC).", "HSE06 band edges of a bulk crystal in our DFT code (8 atoms): 8 s on 16 vCPUs (AMD EPYC).", "r²SCAN+rVV10 relaxation of a slab in our DFT code, 2 runs (192 to 252 atoms): 233 to 823 s each on 16 vCPUs (AMD EPYC, Intel Xeon).", "r²SCAN+rVV10 single point of a slab in our DFT code (252 atoms): 500 s on 60 vCPUs (Intel Xeon).", "r²SCAN+rVV10 single point of a slab in our DFT code (192 atoms): 155 s on 16 vCPUs (AMD EPYC).", "r²SCAN+rVV10 relaxation of a slab in our DFT code (60 atoms): 153 s on 16 vCPUs (Intel Xeon).", "r²SCAN+rVV10 single point of a slab in our DFT code (60 atoms): 513 s on 16 vCPUs (Intel Xeon)."]}